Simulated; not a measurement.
{"title": "Ordered monolayers of R–OH (R = octyl) on bare Cu(100)", "method": "Plane-wave PAW DFT in VASP 6.6.1, at 0 K with no vibrations. rev-vdW-DF2 relaxed the structures, and r²SCAN+rVV10, optB88-vdW and BEEF-vdW are single points on those. The three vdW-DFs use VASP's recommended PAW datasets at 500 eV, and r²SCAN+rVV10 harder ones at 600 eV. The single points have real-space projectors, a dipole correction and on a metal a finer mesh of k-points than the relaxations. Smearing is Gaussian, of 0.15 eV on a metal and otherwise 0.03, and energies are extrapolated to none. At each density, rigid molecules with extended chains were packed from random starts, the learned potential PET-MAD-S with D3 relaxed and varied the best of those, and DFT relaxed the lowest few. The free molecule is the lowest of up to four conformers, with its chain extended.", "known_errors": "This kind of calculation missed our marks against measured monolayers, each of which was compared at its measured density, or else at the one with the lowest energy per molecule. For 33 layers the change of work function was off by 0.5 to 0.6 eV (69 to 87%, by the functional), mostly too negative, which is about as poor as guessing one value. Only 8 of those were measured from a clean face, and there rev-vdW-DF2 was off by 0.4 eV (56%). The tilts of 22 were off by 23° (109%), mostly too large. The thicknesses of 13 were off by 18%, and the densities of 18 by 19%, both mostly too small. The energies are unchecked. A second, harder search of 55 random layers found a packing over 0.1 eV lower for 3 of them, by up to 0.3 eV (16%). It moved their changes of work function, which depend strongly on the packing, by about 0.14 eV (12%) on average, and by up to 1.6 eV. Finer k-points moved 16 layers' energies by at most 0.02 eV (0.3% on average). The layer is a perfect crystal with at most three molecules in its cell, on a flat face. So small a cell can space the heads unevenly, which overstates a layer's crowding. A real layer has disordered chains, domains and pinholes, and may rebuild the face, as thiolates do on Cu, Ag and Au by binding adatoms. The search started from the stated form of the head, with acidic protons free to move, so another form may be lower. No barrier to forming the layer, or to its falling apart, was calculated. The energies leave out the entropy that a gas loses on binding, and any solvent, so they don't by themselves say which density forms. ", "face": {"name": "bare Cu(100)", "made": "The slab was cut from the bulk crystal, with 4 atomic layers. The lowest 2 are held at the bulk's places. It keeps the lattice constants of r²SCAN+rVV10, and was relaxed again in each layer's own cell."}, "molecule": {"formula": "C₈H₁₈O", "smiles": "OCCCCCCCC", "R": "octyl"}, "equation": "R–OH → RO* + ½ H₂", "notation": "* marks what is on the face, and a negative energy is downhill from the clean face and the gas. A tilt is from the face's normal, and the thickness runs from the clean face's highest atom to each molecule's highest, both other than H, and is averaged over the cell's molecules. The change of work function is that of the vacuum level over the face, against that under the slab.", "layers": [{"molecules_per_nm²": 5.26, "area_per_molecule_Å²": 19.0, "molecules_in_the_cell": 2, "k_points": "6×8", "energy_of_the_equation_per_molecule_eV": {"rev-vdW-DF2": -1.03, "r²SCAN+rVV10": -1.26, "optB88-vdW": -1.36, "BEEF-vdW": -0.48}, "energy_per_area_in_rev-vdW-DF2_eV_per_nm²": -5.4, "change_of_work_function_eV": {"rev-vdW-DF2": -1.31, "r²SCAN+rVV10": -1.31, "optB88-vdW": -1.25, "BEEF-vdW": -1.14}, "work_function_of_the_clean_slab_eV": {"rev-vdW-DF2": 4.81, "r²SCAN+rVV10": 4.67, "optB88-vdW": 4.84, "BEEF-vdW": 4.73}, "tilt_of_each_tail_degrees": [33, 33], "thickness_Å": 10.0, "gauche_bonds_within_the_cell's_tails": 0, "each_molecule's_bonds_to_the_face_Å": ["O–Cu 1.98, O–Cu 1.98", "O–Cu 2.12, O–Cu 2.12, O–Cu 2.19, O–Cu 2.23"], "packings_relaxed_with_the_potential": 78, "DFT's_other_packings_above_it_eV_per_molecule": [0.02, 0.04]}, {"molecules_per_nm²": 4.51, "area_per_molecule_Å²": 22.2, "molecules_in_the_cell": 2, "k_points": "5×7", "energy_of_the_equation_per_molecule_eV": {"rev-vdW-DF2": -1.02, "r²SCAN+rVV10": -1.23, "optB88-vdW": -1.34, "BEEF-vdW": -0.65}, "energy_per_area_in_rev-vdW-DF2_eV_per_nm²": -4.6, "change_of_work_function_eV": {"rev-vdW-DF2": -1.53, "r²SCAN+rVV10": -1.54, "optB88-vdW": -1.48, "BEEF-vdW": -1.37}, "work_function_of_the_clean_slab_eV": {"rev-vdW-DF2": 4.81, "r²SCAN+rVV10": 4.65, "optB88-vdW": 4.83, "BEEF-vdW": 4.73}, "tilt_of_each_tail_degrees": [38, 36], "thickness_Å": 9.5, "gauche_bonds_within_the_cell's_tails": 0, "each_molecule's_bonds_to_the_face_Å": ["O–Cu 2.10, O–Cu 2.16, O–Cu 2.20, O–Cu 2.26", "O–Cu 2.12, O–Cu 2.17, O–Cu 2.17, O–Cu 2.26"], "packings_relaxed_with_the_potential": 80, "DFT's_other_packings_above_it_eV_per_molecule": [0.03, 0.12]}, {"molecules_per_nm²": 3.94, "area_per_molecule_Å²": 25.4, "molecules_in_the_cell": 1, "k_points": "8×9", "energy_of_the_equation_per_molecule_eV": {"rev-vdW-DF2": -1.0, "r²SCAN+rVV10": -1.21, "optB88-vdW": -1.3, "BEEF-vdW": -0.67}, "energy_per_area_in_rev-vdW-DF2_eV_per_nm²": -4.0, "change_of_work_function_eV": {"rev-vdW-DF2": -1.52, "r²SCAN+rVV10": -1.54, "optB88-vdW": -1.47, "BEEF-vdW": -1.38}, "work_function_of_the_clean_slab_eV": {"rev-vdW-DF2": 4.82, "r²SCAN+rVV10": 4.66, "optB88-vdW": 4.82, "BEEF-vdW": 4.73}, "tilt_of_each_tail_degrees": [42], "thickness_Å": 9.0, "gauche_bonds_within_the_cell's_tails": 0, "each_molecule's_bonds_to_the_face_Å": ["O–Cu 2.12, O–Cu 2.16, O–Cu 2.17, O–Cu 2.23"], "packings_relaxed_with_the_potential": 61, "DFT's_other_packings_above_it_eV_per_molecule": [0.05, 0.09]}], "between_the_densities": {"molecules_per_nm²_with_the_lowest_energy_per_molecule": {"rev-vdW-DF2": 5.26, "r²SCAN+rVV10": 5.26, "optB88-vdW": 5.26, "BEEF-vdW": 3.94}, "one_density_is_within_0.05_eV_of_the_lowest_in_every_method": true, "energy_of_each_added_molecule_eV": {"from 3.94 to 4.51 per nm²": {"rev-vdW-DF2": -1.2, "r²SCAN+rVV10": -1.4, "optB88-vdW": -1.6, "BEEF-vdW": -0.5}, "from 4.51 to 5.26 per nm²": {"rev-vdW-DF2": -1.0, "r²SCAN+rVV10": -1.4, "optB88-vdW": -1.5, "BEEF-vdW": 0.6}}, "note": "An added molecule's energy is a small difference between two layers, which magnifies their errors several times."}, "structure_of_one_layer": {"molecules_per_nm²": 4.51, "cell_Å": [[-7.552, 2.518, 0.0], [-2.518, -5.035, 0.0], [0.0, 0.0, 36.0]], "atoms_Å": ["Cu -6.29 -1.26 1.00 held", "Cu -5.04 0.00 2.78 held", "Cu -3.78 1.25 4.66", "Cu -5.02 -2.53 6.45", "Cu -6.29 1.26 1.00 held", "Cu -7.55 -2.52 2.78 held", "Cu -6.30 -1.25 4.59", "Cu -5.01 0.00 6.45", "Cu -3.78 -1.26 1.00 held", "Cu -2.52 0.00 2.78 held", "Cu -3.77 -3.76 4.66", "Cu -2.54 -2.53 6.45", "Cu -3.78 1.26 1.00 held", "Cu -5.04 -2.52 2.78 held", "Cu -3.78 -1.26 4.63", "Cu -2.54 0.03 6.43", "Cu -1.26 -1.26 1.00 held", "Cu 0.00 0.00 2.78 held", "Cu -8.81 -1.26 4.66", "Cu -7.55 -0.00 6.48", "Cu -3.78 -3.78 1.00 held", "Cu -2.52 -2.52 2.78 held", "Cu -1.25 -1.27 4.59", "Cu 0.01 0.02 6.46", "Cu -8.81 -1.26 1.00 held", "Cu -7.55 0.00 2.78 held", "Cu -6.30 1.26 4.66", "Cu -7.57 -2.56 6.46", "O -1.37 -1.19 7.68", "C -1.55 -1.07 9.10", "C -1.05 0.27 9.63", "C -1.32 0.45 11.12", "C -0.80 1.77 11.68", "C -1.16 1.97 13.15", "C -0.62 3.27 13.75", "C -1.02 3.48 15.21", "C -0.46 4.77 15.81", "H -2.63 -1.19 9.33", "H -1.02 -1.91 9.60", "H -1.54 1.07 9.05", "H 0.04 0.36 9.41", "H -0.88 -0.39 11.69", "H -2.42 0.38 11.29", "H 0.30 1.82 11.55", "H -1.22 2.61 11.08", "H -2.26 1.95 13.26", "H -0.78 1.12 13.74", "H 0.48 3.29 13.66", "H -0.98 4.13 13.14", "H -2.12 3.48 15.28", "H -0.68 2.61 15.81", "H 0.64 4.77 15.79", "H -0.80 5.65 15.23", "H -0.78 4.91 16.85", "O -6.34 -1.33 7.69", "C -6.42 -1.37 9.13", "C -5.81 -0.12 9.76", "C -6.07 -0.05 11.26", "C -5.54 1.24 11.90", "C -5.91 1.38 13.38", "C -5.40 2.67 14.02", "C -5.81 2.83 15.48", "C -5.29 4.13 16.11", "H -7.49 -1.46 9.42", "H -5.91 -2.28 9.49", "H -6.25 0.76 9.26", "H -4.73 -0.10 9.54", "H -5.61 -0.92 11.77", "H -7.16 -0.12 11.45", "H -4.44 1.30 11.78", "H -5.95 2.11 11.34", "H -7.01 1.32 13.49", "H -5.51 0.51 13.94", "H -4.30 2.72 13.94", "H -5.78 3.54 13.43", "H -6.92 2.81 15.55", "H -5.45 1.97 16.06", "H -4.19 4.15 16.11", "H -5.63 5.01 15.54", "H -5.64 4.25 17.15"]}, "run_times": ["rev-vdW-DF2 relaxation of a molecule in VASP, with the learned potential PET-MAD-S choosing the steps, 2 runs (27 atoms): 233 to 370 s each on 32 vCPUs (AMD EPYC).", "single points of a molecule in VASP, in rev-vdW-DF2, optB88-vdW, BEEF-vdW (27 atoms): 374 s on 32 vCPUs (AMD EPYC).", "single points of a molecule in VASP, in r²SCAN+rVV10 (27 atoms): 314 s on 32 vCPUs (Intel Xeon).", "rev-vdW-DF2 relaxation of a molecule in VASP, with the learned potential PET-MAD-S choosing the steps (2 atoms): 160 s on 8 vCPUs (AMD EPYC).", "single points of a molecule in VASP, in rev-vdW-DF2, optB88-vdW, BEEF-vdW (2 atoms): 206 s on 8 vCPUs (AMD EPYC).", "single points of a molecule in VASP, in r²SCAN+rVV10 (2 atoms): 183 s on 8 vCPUs (AMD EPYC).", "search over packings with the learned potential PET-MAD-S and D3, 2 runs (76 to 80 atoms): 259 to 427 s each on 32 vCPUs (AMD EPYC, Intel Xeon).", "rev-vdW-DF2 relaxation in VASP, with the learned potential PET-MAD-S choosing the steps, 6 runs (76 to 80 atoms): 1,379 to 2,436 s each on 32 vCPUs (AMD EPYC, Intel Xeon).", "rev-vdW-DF2 relaxation in VASP, with the learned potential PET-MAD-S choosing the steps, 11 runs (16 to 42 atoms): 581 to 1,865 s each on 16 vCPUs (AMD EPYC, Intel Xeon).", "single points in VASP, in rev-vdW-DF2, optB88-vdW, BEEF-vdW, 3 runs (76 to 80 atoms): 1,584 to 2,044 s each on 32 vCPUs (AMD EPYC, Intel Xeon).", "single points in VASP, in rev-vdW-DF2, optB88-vdW, BEEF-vdW, 7 runs (16 to 42 atoms): 826 to 3,039 s each on 16 vCPUs (AMD EPYC, Intel Xeon).", "single points in VASP, in r²SCAN+rVV10, 6 runs (16 to 80 atoms): 1,274 to 3,197 s each on 32 vCPUs (AMD EPYC, Intel Xeon).", "single points in VASP, in rev-vdW-DF2, with spin, 2 runs (76 to 80 atoms): 728 to 797 s each on 32 vCPUs (AMD EPYC).", "search over packings with the learned potential PET-MAD-S and D3 (42 atoms): 119 s on 16 vCPUs (AMD EPYC).", "single points in VASP, in rev-vdW-DF2, with spin (42 atoms): 941 s on 16 vCPUs (AMD EPYC)."]}